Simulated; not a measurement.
{"formula": "Ca12Au6Al", "space_group": "Im-3", "property": "plasma frequency and Fermi velocity", "method": {"name": "r²SCAN", "program": "The DFT code and BoltzTraP2 26.3.1", "known_error": "In our tests on 28 metals, its plasma frequencies missed the measured ones by 13% in the median and were mostly too high, most of all in the magnets Fe and FeSn, at 1.7 and 2.6 times the measured."}, "notes": ["BoltzTraP2 interpolated the bands from 396 irreducible k-points. The sums over the Fermi surface are at 300 K, without spin–orbit coupling. The plasma frequency is Drude's, unscreened. All electrons are taken to have one mean free path λ, which isn't calculated. Correlations that make electrons heavier are left out."], "values": {"plasma_frequency_eV": 2.28, "rms_fermi_velocity_1e5_m_per_s": 2.82, "resistivity_times_mean_free_path_1e-16_ohm_m2": 28.7}, "structure": {"cell": {"a": 10.401}, "sites": [["Ca", "24g", 0, 0.1777, 0.2965], ["Au", "12e", 0.1339, 0, 0.5], ["Al", "2a", 0, 0, 0]], "relaxed_in": "r²SCAN", "starting_structure": "a guess, made by putting other elements into a known structure and scaling its cell"}, "ground_state": {"method": "r²SCAN", "program": "dft", "energy_above_hull_meV_per_atom": 84, "magnetic_order": "none"}, "notes_on_the_results": {"notes": ["On their own k-mesh, these sums have 0.74 states per eV and atom at the Fermi level."]}, "run_times": {"this_property": ["r²SCAN single point with band energies, 7 runs (19 atoms, 5×5×5 k-mesh): from 8 s (bands at 11 k-points) to 41 s (bands at 320 k-points) on 16 vCPUs (AMD EPYC), summing to 2.9 min.", "BoltzTraP2, band interpolation and Boltzmann transport, 4 runs (19 atoms): from 3 s (10 bands, 11 irreducible k-points) to 6 s (11 bands, 396 irreducible k-points) on 4 vCPUs (Intel Xeon), summing to 17 s.", "Together these used 48 vCPU-minutes."]}}